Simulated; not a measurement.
{"series": "Thermal ALD from Ni(iPr-dad)2 and AlH3(N(CH3)3)", "what_changes": "the film or its face", "about": "These values are gathered from the members' own records, and the series may have further members that aren't given here. A pair of members is compared in the methods that have both. The methods disagree on it if two put it in opposite orders, each by more than any stated margin, and it's otherwise too close to tell if one is within that margin. Signs are counted likewise. A percentage is null where the mean size is within the margin. Agreement between methods doesn't show that they're right.", "quantities": [{"quantity": "the lowest temperature at which one dose of the precursor by itself leaves a C atom a nm² in broken ligands, in K", "methods_and_checks": ["Our own mean-field simulations of thermal ALD on one face of the film, every 25 °C from 50 to 650 °C, with rate constants from plane-wave DFT: rev-vdW-DF2's structures and vibrations, and each functional's single points. Doses are 10 Pa of the precursor for 2 s and 100 Pa of each co-reactant for 10 s. optB88-vdW is close kin to rev-vdW-DF2, and RPBE has no dispersion, which can give a molecule a false barrier to landing. The model has only the film's own surface and buries free carbon only where a quantity says so, so it can miss the decomposition that ends a real window. It assumes that by-products never return, so that an uphill cycle can run, that a dose of Si or B limits itself, and that just one layer of a compound film can react in a cycle, and mixes freely. It also assumes that H and a co-reactant's own species don't crowd the precursor's, though in DFT's layers they do. Many windows rest on that, so a note gives rev-vdW-DF2's value with shared crowding where it differs. Each cycle has its own list of steps, whose choice can change a carbon-bearing precursor's growth hundreds of times, and decide whether there is any. A full layer can jam, since a step's products need their whole size in it, which can give a false lack of growth. Growth can be very sensitive to those sizes: making one residue 7% smaller cut one cycle's a hundredfold, and giving fragments that differ only in H their own sizes, in place of one, moved some onsets by over 200 K, in several functionals alike. Growth counts as the film's where it's near its composition, the precursor doesn't go on depositing with its residues, and no one foreign solid stays favoured, with over one atom a nm² of its foreign elements on the face, through all the doses (in unlimited growth, the precursor's) of the last cycle, or of most of the last ones where they swing. One usually is after some dose, so a real film may be impure. Growth doesn't count as self-limited where a longer dose of the precursor, or of a co-reactant with Al or Zn, was found to raise the deposit steeply, to several layers. All four functionals put every checked deposition from a halide, a carbonyl or RuO4 too far uphill, by about half of its enthalpy's mean size, so a lack of growth, or etching, may be false even where they agree. This model missed our pass mark against published processes (70% of each outcome right, and temperatures within 50 K, better than guessing their median and 75% in order). So did an earlier version, whose cases guided its changes. It ran at its own doses, on flat faces, and is fitted to no case, but wasn't built blind to any. Growth counted, self-limited or not, at any temperature that the paper tried, unless one foreign solid stayed favoured. The figures are rev-vdW-DF2's. Its new cases are too few for a pass. Of 6 processes that grew the metal, it grew it in 3, but all of those are just old cases with one more dose. In 6 that grew an oxide or a nitride, it grew no metal, but nothing else either. For 7 precursors, its temperatures of decomposition were a mean 219 K from the published ones (42% of the absolute temperature; +162 K with its sign), or 120 K (23%; +40 K) if their carbon can become graphite, against 85 K for guessing their median. Many of the published ones are only upper bounds, and one is disputed. On the old cases, which are no test of the changes, it grew the metal in 19 of the 24 that did (RPBE in 4, and rev-vdW-DF2 in 2 if every adsorbate crowds every other), and wrongly in 3 of the 11 that didn't. It was off by 78 K (16%; +58 K) in 18 lowest reported temperatures of growth, against 47 K for guessing, and by 267 K (50%; +255 K) in 8 of decomposition, or 126 K (24%; +37 K) with graphite, against 86 K. Temperatures outside 50 to 650 °C count as those ends, and without graphite 9 of the 15 precursors didn't decompose below 650 °C. Most of the processes that grew the metal burn the ligands of Ru, Rh or Ir, and none confirms the model's growth from a chloride, or of a silicide or an aluminide. The model also missed our pass mark on published processes for Co, Cu, Ni, Pt, W and four nitrides, with no silicide or aluminide among them. They were listed beforehand, but the model was then changed after runs on closely related cycles, and a few weren't calculated. In rev-vdW-DF2 it grew the metal in 13 of 15 that did (7 if every adsorbate crowds every other, and 4 in RPBE), though two of those were only a Cu precursor's own decomposition. The count stayed at 13 until more of nitrogen's steps were added, which made it 14, but that came after these results had been seen, so the gain is no test. It grew the metal in just 2 of 12 more that had been set aside as poorer tests. It grew a conducting nitride in 2 of 10 that did, and only from 450 °C. Of 28 that gave an oxide, another nitride or nothing, it wrongly grew the conductor in 11 (4 with that crowding), and nothing in 14. With O₂ or O₃ as the only co-reactant, all 12 processes of Co, Cu, Ni and W really gave oxides, but it gave the metal in 7. It was off by a mean 122 K (23% of the absolute temperature; +89 K with its sign) in 11 lowest reported temperatures of growth, most of all on the nitrides, against 79 K for guessing their median. In 11 temperatures of decomposition, many only bounds and none on Cu or Ni, it was off by 264 K (51%; +264 K), or 135 K (26%; +84 K) with graphite, against 66 K. Those figures count as 650 °C the 2 that didn't grow below that, and the 7 that didn't decompose (1 with graphite)."], "members": [{"member": "NiAl(100)", "note": "None up to 923 K in RPBE. Perhaps lower in rev-vdW-DF2, r²SCAN+rVV10 and optB88-vdW. The precursor's carbon has no sink in the model's main runs, so any that stays shuts the face, and limits the growth by assumption. A lack of deposition by the precursor alone, or a window's upper end, is therefore no sign that it's stable. In the other limit, if its carbon can also become graphite with no barrier, which may be too easy, the precursor alone still stops up to 650 °C in rev-vdW-DF2. Other residues, or fragments that don't reach bare C, can still shut the face, so that is no sign of stability either.", "rev-vdW-DF2": 323.0, "r²SCAN+rVV10": 323.0, "optB88-vdW": 323.0}, {"member": "NiAl(110)", "note": "None up to 923 K in RPBE. Perhaps lower in rev-vdW-DF2, r²SCAN+rVV10 and optB88-vdW. With shared crowding, 473 K. The precursor's carbon has no sink in the model's main runs, so any that stays shuts the face, and limits the growth by assumption. A lack of deposition by the precursor alone, or a window's upper end, is therefore no sign that it's stable. In the other limit, if its carbon can also become graphite with no barrier, which may be too easy, the precursor alone first goes on depositing at 500 °C in rev-vdW-DF2. Only bare C atoms and chains become graphite, so any other fragments can jam the face, and delay that by over 100 K.", "rev-vdW-DF2": 323.0, "r²SCAN+rVV10": 323.0, "optB88-vdW": 323.0}, {"member": "Ni₂Al₃(10-11)", "note": "None up to 923 K in RPBE. Perhaps lower in optB88-vdW. As the precursor lands, a ligand already lets go of much of its hold on the metal, so its binding includes that, and its first barriers aren't those of the whole molecule. Whether a search finds such a form is partly chance, and can make similar precursors' binding differ by over 2 eV. The precursor's carbon has no sink in the model's main runs, so any that stays shuts the face, and limits the growth by assumption. A lack of deposition by the precursor alone, or a window's upper end, is therefore no sign that it's stable. In the other limit, if its carbon can also become graphite with no barrier, which may be too easy, the precursor alone still stops up to 650 °C in rev-vdW-DF2. Other residues, or fragments that don't reach bare C, can still shut the face, so that is no sign of stability either.", "rev-vdW-DF2": 348.0, "r²SCAN+rVV10": 348.0, "optB88-vdW": 323.0}], "agreement": {"margin": 25.0, "all methods": {"on_each_member's_sign": {"agree": 3, "disagree": 0}, "on_each_pair's_order": {"agree": 0, "disagree": 0, "too_close_to_tell": 3}}, "r²SCAN+rVV10 against rev-vdW-DF2": {"on_each_member's_sign": {"agree": 3, "disagree": 0}, "on_each_pair's_order": {"agree": 0, "disagree": 0, "too_close_to_tell": 3}, "mean_difference": 0.0, "mean_absolute_difference_as_percent_of_the_mean_size": 0.0, "mean_absolute_difference_in_changes_between_members_as_percent_of_their_mean_size": null}, "optB88-vdW against rev-vdW-DF2": {"on_each_member's_sign": {"agree": 3, "disagree": 0}, "on_each_pair's_order": {"agree": 0, "disagree": 0, "too_close_to_tell": 3}, "mean_difference": -8.33, "mean_absolute_difference_as_percent_of_the_mean_size": 2.5, "mean_absolute_difference_in_changes_between_members_as_percent_of_their_mean_size": null}}}, {"quantity": "the width of the film's window of self-limited growth up to 400 °C, in K (25 for each temperature in it)", "methods_and_checks": ["Our own mean-field simulations of thermal ALD on one face of the film, every 25 °C from 50 to 650 °C, with rate constants from plane-wave DFT: rev-vdW-DF2's structures and vibrations, and each functional's single points. Doses are 10 Pa of the precursor for 2 s and 100 Pa of each co-reactant for 10 s. optB88-vdW is close kin to rev-vdW-DF2, and RPBE has no dispersion, which can give a molecule a false barrier to landing. The model has only the film's own surface and buries free carbon only where a quantity says so, so it can miss the decomposition that ends a real window. It assumes that by-products never return, so that an uphill cycle can run, that a dose of Si or B limits itself, and that just one layer of a compound film can react in a cycle, and mixes freely. It also assumes that H and a co-reactant's own species don't crowd the precursor's, though in DFT's layers they do. Many windows rest on that, so a note gives rev-vdW-DF2's value with shared crowding where it differs. Each cycle has its own list of steps, whose choice can change a carbon-bearing precursor's growth hundreds of times, and decide whether there is any. A full layer can jam, since a step's products need their whole size in it, which can give a false lack of growth. Growth can be very sensitive to those sizes: making one residue 7% smaller cut one cycle's a hundredfold, and giving fragments that differ only in H their own sizes, in place of one, moved some onsets by over 200 K, in several functionals alike. Growth counts as the film's where it's near its composition, the precursor doesn't go on depositing with its residues, and no one foreign solid stays favoured, with over one atom a nm² of its foreign elements on the face, through all the doses (in unlimited growth, the precursor's) of the last cycle, or of most of the last ones where they swing. One usually is after some dose, so a real film may be impure. Growth doesn't count as self-limited where a longer dose of the precursor, or of a co-reactant with Al or Zn, was found to raise the deposit steeply, to several layers. All four functionals put every checked deposition from a halide, a carbonyl or RuO4 too far uphill, by about half of its enthalpy's mean size, so a lack of growth, or etching, may be false even where they agree. This model missed our pass mark against published processes (70% of each outcome right, and temperatures within 50 K, better than guessing their median and 75% in order). So did an earlier version, whose cases guided its changes. It ran at its own doses, on flat faces, and is fitted to no case, but wasn't built blind to any. Growth counted, self-limited or not, at any temperature that the paper tried, unless one foreign solid stayed favoured. The figures are rev-vdW-DF2's. Its new cases are too few for a pass. Of 6 processes that grew the metal, it grew it in 3, but all of those are just old cases with one more dose. In 6 that grew an oxide or a nitride, it grew no metal, but nothing else either. For 7 precursors, its temperatures of decomposition were a mean 219 K from the published ones (42% of the absolute temperature; +162 K with its sign), or 120 K (23%; +40 K) if their carbon can become graphite, against 85 K for guessing their median. Many of the published ones are only upper bounds, and one is disputed. On the old cases, which are no test of the changes, it grew the metal in 19 of the 24 that did (RPBE in 4, and rev-vdW-DF2 in 2 if every adsorbate crowds every other), and wrongly in 3 of the 11 that didn't. It was off by 78 K (16%; +58 K) in 18 lowest reported temperatures of growth, against 47 K for guessing, and by 267 K (50%; +255 K) in 8 of decomposition, or 126 K (24%; +37 K) with graphite, against 86 K. Temperatures outside 50 to 650 °C count as those ends, and without graphite 9 of the 15 precursors didn't decompose below 650 °C. Most of the processes that grew the metal burn the ligands of Ru, Rh or Ir, and none confirms the model's growth from a chloride, or of a silicide or an aluminide. The model also missed our pass mark on published processes for Co, Cu, Ni, Pt, W and four nitrides, with no silicide or aluminide among them. They were listed beforehand, but the model was then changed after runs on closely related cycles, and a few weren't calculated. In rev-vdW-DF2 it grew the metal in 13 of 15 that did (7 if every adsorbate crowds every other, and 4 in RPBE), though two of those were only a Cu precursor's own decomposition. The count stayed at 13 until more of nitrogen's steps were added, which made it 14, but that came after these results had been seen, so the gain is no test. It grew the metal in just 2 of 12 more that had been set aside as poorer tests. It grew a conducting nitride in 2 of 10 that did, and only from 450 °C. Of 28 that gave an oxide, another nitride or nothing, it wrongly grew the conductor in 11 (4 with that crowding), and nothing in 14. With O₂ or O₃ as the only co-reactant, all 12 processes of Co, Cu, Ni and W really gave oxides, but it gave the metal in 7. It was off by a mean 122 K (23% of the absolute temperature; +89 K with its sign) in 11 lowest reported temperatures of growth, most of all on the nitrides, against 79 K for guessing their median. In 11 temperatures of decomposition, many only bounds and none on Cu or Ni, it was off by 264 K (51%; +264 K), or 135 K (26%; +84 K) with graphite, against 66 K. Those figures count as 650 °C the 2 that didn't grow below that, and the 7 that didn't decompose (1 with graphite)."], "members": [{"member": "NiAl(100)", "note": "The precursor's carbon has no sink in the model's main runs, so any that stays shuts the face, and limits the growth by assumption. A lack of deposition by the precursor alone, or a window's upper end, is therefore no sign that it's stable. In the other limit, if its carbon can also become graphite with no barrier, which may be too easy, the precursor alone still stops up to 650 °C in rev-vdW-DF2. Other residues, or fragments that don't reach bare C, can still shut the face, so that is no sign of stability either.", "rev-vdW-DF2": 0.0, "r²SCAN+rVV10": 0.0, "optB88-vdW": 0.0, "RPBE": 0.0}, {"member": "NiAl(110)", "note": "The precursor's carbon has no sink in the model's main runs, so any that stays shuts the face, and limits the growth by assumption. A lack of deposition by the precursor alone, or a window's upper end, is therefore no sign that it's stable. In the other limit, if its carbon can also become graphite with no barrier, which may be too easy, the precursor alone first goes on depositing at 500 °C in rev-vdW-DF2. Only bare C atoms and chains become graphite, so any other fragments can jam the face, and delay that by over 100 K.", "rev-vdW-DF2": 0.0, "r²SCAN+rVV10": 0.0, "optB88-vdW": 0.0, "RPBE": 0.0}, {"member": "Ni₂Al₃(10-11)", "note": "As the precursor lands, a ligand already lets go of much of its hold on the metal, so its binding includes that, and its first barriers aren't those of the whole molecule. Whether a search finds such a form is partly chance, and can make similar precursors' binding differ by over 2 eV. The precursor's carbon has no sink in the model's main runs, so any that stays shuts the face, and limits the growth by assumption. A lack of deposition by the precursor alone, or a window's upper end, is therefore no sign that it's stable. In the other limit, if its carbon can also become graphite with no barrier, which may be too easy, the precursor alone still stops up to 650 °C in rev-vdW-DF2. Other residues, or fragments that don't reach bare C, can still shut the face, so that is no sign of stability either.", "rev-vdW-DF2": 0.0, "r²SCAN+rVV10": 0.0, "optB88-vdW": 0.0, "RPBE": 0.0}], "agreement": {"margin": 25.0, "all methods but RPBE": {"on_each_member's_sign": {"agree": 0, "disagree": 0, "too_close_to_tell": 3}, "on_each_pair's_order": {"agree": 0, "disagree": 0, "too_close_to_tell": 3}}, "all methods": {"on_each_member's_sign": {"agree": 0, "disagree": 0, "too_close_to_tell": 3}, "on_each_pair's_order": {"agree": 0, "disagree": 0, "too_close_to_tell": 3}}, "r²SCAN+rVV10 against rev-vdW-DF2": {"on_each_member's_sign": {"agree": 0, "disagree": 0, "too_close_to_tell": 3}, "on_each_pair's_order": {"agree": 0, "disagree": 0, "too_close_to_tell": 3}, "mean_difference": 0.0, "mean_absolute_difference_as_percent_of_the_mean_size": null, "mean_absolute_difference_in_changes_between_members_as_percent_of_their_mean_size": null}, "optB88-vdW against rev-vdW-DF2": {"on_each_member's_sign": {"agree": 0, "disagree": 0, "too_close_to_tell": 3}, "on_each_pair's_order": {"agree": 0, "disagree": 0, "too_close_to_tell": 3}, "mean_difference": 0.0, "mean_absolute_difference_as_percent_of_the_mean_size": null, "mean_absolute_difference_in_changes_between_members_as_percent_of_their_mean_size": null}, "RPBE against rev-vdW-DF2": {"on_each_member's_sign": {"agree": 0, "disagree": 0, "too_close_to_tell": 3}, "on_each_pair's_order": {"agree": 0, "disagree": 0, "too_close_to_tell": 3}, "mean_difference": 0.0, "mean_absolute_difference_as_percent_of_the_mean_size": null, "mean_absolute_difference_in_changes_between_members_as_percent_of_their_mean_size": null}}}]}